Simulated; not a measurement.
{"material": "amorphous Si₉₀Sc₁₀ oxide", "family": "silicate, aluminate and oxynitride glasses", "design": {"Al": 0, "Mg": 0, "Sr": 0, "La": 0, "Y": 0, "Sc": 10, "Ta": 0, "Ti": 0, "nitrogen": 0}, "nominal_atomic_percent": {"Si": 30.51, "Sc": 3.39, "O": 66.1}, "method": "One small cell of this glass, which a learned potential quenched from the melt. r²SCAN in the DFT code relaxed the atoms without spin, in a cell whose volume the potential had set, and HSE06 was run on the result. A gap lies between a cell's highest filled and lowest empty levels at Γ, so tail and defect states count. The formation energy is from the elements' crystals and O₂ and N₂ molecules, with no correction. The quench is many orders of magnitude faster than any real melt's, and the glass has no hydrogen or pores, so a deposited film may be denser or lighter. This composition may crystallise or unmix when it is really melted.", "check_against_measurements": "None of these values has been checked against measurements.", "atoms_in_the_cell": {"O": 53, "Sc": 2, "Si": 25}, "shows_crystalline_order": false, "formation_energy_ev_per_atom": -2.97, "r2scan_gap_ev": 3.849, "hse06_gap_ev": 5.184, "relaxation": {"converged": true, "steps": 7, "energy_change_ev": -0.089, "largest_force_left_ev_per_angstrom": 0.066}, "structure_from_the_learned_potential": {"cubic_cell_side_angstrom": 10.635, "positions_angstrom": {"O": [[9.223, 10.259, 5.041], [6.248, 6.871, 4.664], [9.163, 9.64, 8.06], [7.989, 0.797, 2.911], [0.684, 8.426, 0.758], [5.945, 1.028, 4.503], [2.514, 1.955, 9.328], [3.146, 8.347, 1.719], [7.145, 3.244, 3.718], [7.126, 6.037, 10.405], [0.715, 8.34, 6.16], [7.511, 8.94, 3.641], [8.259, 7.18, 6.372], [0.529, 0.255, 9.308], [6.45, 2.244, 6.852], [9.56, 3.859, 9.325], [2.079, 3.669, 5.676], [9.663, 3.246, 3.323], [3.074, 2.178, 3.467], [1.183, 3.916, 2.212], [0.857, 1.344, 2.538], [2.744, 10.304, 3.362], [3.233, 4.731, 3.645], [9.19, 9.769, 0.052], [3.045, 0.846, 1.032], [6.658, 4.94, 6.289], [3.239, 8.654, 7.087], [4.627, 0.34, 6.637], [2.786, 7.965, 4.451], [5.074, 1.642, 10.174], [8.965, 7.362, 1.123], [2.457, 7.012, 10.132], [0.419, 2.408, 7.707], [1.684, 6.349, 2.009], [4.442, 2.889, 5.496], [6.504, 7.095, 2.065], [7.508, 2.737, 0.297], [5.73, 1.966, 2.002], [8.479, 5.381, 4.478], [2.093, 0.446, 7.204], [9.761, 9.476, 2.561], [0.248, 4.911, 7.105], [10.032, 2.511, 0.795], [6.745, 4.051, 8.694], [2.356, 6.317, 6.52], [8.19, 4.989, 1.935], [8.708, 3.444, 6.933], [8.826, 1.332, 9.322], [0.894, 5.566, 4.422], [4.982, 8.825, 3.415], [3.718, 10.309, 9.143], [4.907, 5.93, 8.931], [5.358, 4.134, 0.276]], "Sc": [[9.426, 8.796, 6.353], [3.337, 6.848, 8.464]], "Si": [[9.8, 8.751, 1.133], [3.399, 8.856, 3.214], [3.586, 1.012, 10.139], [2.444, 1.016, 2.547], [5.35, 1.603, 5.883], [3.464, 10.282, 7.515], [6.302, 7.928, 3.447], [3.238, 3.342, 4.549], [1.746, 5.162, 3.058], [0.087, 2.729, 2.217], [10.048, 3.67, 7.778], [7.119, 3.679, 7.183], [8.954, 2.639, 10.256], [5.918, 2.619, 0.527], [9.564, 10.521, 9.309], [7.703, 6.376, 1.234], [1.334, 5.088, 5.921], [6.719, 1.74, 3.269], [1.344, 1.298, 8.381], [2.202, 7.913, 5.933], [8.648, 10.082, 3.573], [7.442, 6.129, 5.502], [8.378, 4.234, 3.364], [6.011, 5.073, 9.721], [1.994, 7.519, 0.944]]}}, "structure_relaxed_by_dft": {"cubic_cell_side_angstrom": 10.635, "positions_angstrom": {"O": [[9.183, 10.241, 5.016], [6.241, 6.84, 4.639], [9.076, 9.681, 8.028], [7.943, 0.755, 2.885], [0.673, 8.411, 0.735], [5.913, 1.021, 4.486], [2.49, 1.931, 9.347], [3.124, 8.363, 1.739], [7.135, 3.219, 3.696], [7.178, 6.015, 10.38], [0.713, 8.368, 6.194], [7.55, 8.857, 3.573], [8.269, 7.187, 6.319], [0.498, 0.215, 9.272], [6.471, 2.239, 6.831], [9.545, 3.876, 9.323], [2.091, 3.686, 5.685], [9.647, 3.214, 3.321], [3.093, 2.191, 3.466], [1.197, 3.907, 2.262], [0.868, 1.338, 2.532], [2.766, 10.316, 3.397], [3.242, 4.746, 3.663], [9.164, 9.744, 0.019], [3.061, 0.837, 1.043], [6.654, 4.948, 6.298], [3.247, 8.668, 7.116], [4.623, 0.362, 6.65], [2.796, 7.983, 4.486], [5.061, 1.676, 10.161], [8.949, 7.372, 1.161], [2.493, 7.047, 10.141], [0.415, 2.407, 7.724], [1.681, 6.34, 2.009], [4.447, 2.91, 5.511], [6.466, 7.037, 2.037], [7.515, 2.749, 0.318], [5.711, 1.963, 1.987], [8.474, 5.348, 4.477], [2.095, 0.451, 7.213], [9.788, 9.515, 2.534], [0.243, 4.911, 7.106], [10.067, 2.526, 0.786], [6.738, 4.03, 8.691], [2.362, 6.332, 6.562], [8.198, 4.981, 1.938], [8.713, 3.46, 6.918], [8.835, 1.351, 9.323], [0.911, 5.596, 4.447], [5.0, 8.821, 3.405], [3.731, 10.319, 9.15], [4.944, 5.948, 8.936], [5.371, 4.148, 0.274]], "Sc": [[9.399, 8.815, 6.347], [3.388, 6.875, 8.504]], "Si": [[9.784, 8.755, 1.119], [3.413, 8.856, 3.244], [3.587, 1.022, 10.149], [2.456, 1.017, 2.558], [5.35, 1.61, 5.876], [3.465, 10.299, 7.527], [6.307, 7.883, 3.413], [3.246, 3.362, 4.553], [1.759, 5.176, 3.081], [0.094, 2.729, 2.227], [10.044, 3.667, 7.785], [7.125, 3.678, 7.166], [8.965, 2.652, 10.261], [5.921, 2.632, 0.526], [9.524, 10.515, 9.283], [7.702, 6.361, 1.232], [1.343, 5.101, 5.941], [6.703, 1.72, 3.253], [1.327, 1.279, 8.394], [2.186, 7.927, 5.968], [8.639, 10.055, 3.546], [7.443, 6.124, 5.486], [8.369, 4.21, 3.357], [6.044, 5.069, 9.724], [1.986, 7.523, 0.959]]}}, "run_times": ["a learned potential's quench at 7 K/ps in LAMMPS, 4 melts to a run, 4 runs (399 to 401 atoms): 4,799 to 5,319 s each on 4 vCPUs (AMD EPYC).", "a learned potential's quench of 6 small cells in LAMMPS (80 atoms): 311 s on 4 vCPUs (AMD EPYC).", "r²SCAN relaxation, 6 runs (80 to 82 atoms): 26 to 170 s each on 16 vCPUs (Intel Xeon).", "r²SCAN single point, 6 runs (80 to 82 atoms): 6 to 13 s each on 16 vCPUs (Intel Xeon).", "HSE06 single point, 6 runs (80 to 82 atoms): 20 to 34 s each on 16 vCPUs (Intel Xeon)."]}